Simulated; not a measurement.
{"formula": "Sc5Cu2Al4", "space_group": "Pbam", "property": "magnetic ground state among collinear orders", "method": {"name": "r²SCAN", "program": "dft", "known_error": "On metals with no moment on V to Ni or in an f shell in our tests, it told rightly whether a magnet has a net moment or is an antiferromagnet in 4 of 7, gave moments to 7 of 18 that have no magnetic order, and made weak magnets' moments several times too large. Its competing phases and elements may have used any of our builds. Put on one zero, their energies agreed within 0.13 meV per atom in nine of ten, but about one magnetic run in fifty ended in another state."}, "values": {"magnetic_order": "none", "kind_of_order_is_decided_in_this_method": true, "net_moment_μB_per_formula_unit": 0.0}, "structure": {"cell": {"a": 7.371, "b": 16.61, "c": 3.265}, "sites": [["Sc", "2a", 0, 0, 0], ["Sc", "4g", 0.1246, 0.423, 0], ["Sc", "4g", 0.2344, 0.218, 0], ["Cu", "4h", 0.0236, 0.305, 0.5], ["Al", "4h", 0.0786, 0.8484, 0.5], ["Al", "4h", 0.2087, 0.5717, 0.5]], "relaxed_in": "r²SCAN", "starting_structure": "a guess, made by putting other elements into another crystal's structure, and relaxing or resizing it with learned potentials"}, "ground_state": {"method": "r²SCAN", "program": "dft", "energy_above_hull_meV_per_atom": 0}, "notes_on_the_results": {"notes": ["No lower state came from starting with parallel or opposed spins."]}}